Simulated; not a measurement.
{"formula": "RbSr2SbO5", "space_group": "Immm", "property": "effective masses", "method": {"name": "r²SCAN without spin–orbit coupling or phonons, as the bare bands' conductivity masses, averaged over each edge's carriers at 300 K", "program": "The DFT code and BoltzTraP2 26.3.1", "known_error": "We have no test on bands as narrow as its holes', whose masses depend strongly on the functional, and whose real carriers often hop as small polarons, while in our tests the electrons' masses of 12 semiconductors were 8% off HSE06's."}, "notes": ["A carrier's mass is the harmonic mean over directions.", "The distance to the next band is the least at one k-point, among the states within 0.1 eV of the edge.", "Coordinates of k are in the reciprocal axes of the conventional cell.", "The remaining notes are on the crystal's structure and ground state.", "The gap in r²SCAN is typically 20 to 30% too narrow, by our tests."], "structure": {"cell": {"a": 4.056, "b": 6.274, "c": 11.362}, "sites": [["Rb", "2a", 0, 0, 0], ["Sr", "4j", 0.5, 0, 0.2752], ["Sb", "2c", 0.5, 0.5, 0], ["O", "2d", 0.5, 0, 0.5], ["O", "8l", 0, 0.214, 0.3703]], "relaxed_in": "r²SCAN", "starting_structure": "a guess, made by putting other elements into another crystal's structure, and relaxing or resizing it with learned potentials"}, "values": {"electron_mass_mₑ": 0.45, "electron_masses_by_direction_mₑ": {"along a": 0.39, "along c": 0.4, "along b": 0.6}, "electron_density_of_states_mass_mₑ": 0.45, "effective_density_of_conduction_states_at_300_K_per_cm3": 7.5e+18, "conduction_bottom_at": "Γ", "distance_to_the_next_conduction_band_eV": 2.3, "hole_mass_mₑ": 3.6, "hole_masses_by_direction_mₑ": {"along b": 1.7, "along c": 6.0, "along a": 15}, "hole_density_of_states_mass_mₑ": 8.6, "effective_density_of_valence_states_at_300_K_per_cm3": 6.3e+20, "valence_top_at": "zone-boundary point k = (0.5, 0, 0.5)", "distance_to_the_next_valence_band_eV": 0.11}, "ground_state": {"method": "r²SCAN", "program": "dft", "energy_above_hull_meV_per_atom": 0, "magnetic_order": "none"}, "run_times": {"this_property": ["r²SCAN single point with band energies, 3 runs (9 atoms, 72 k-points): from 8 s (bands at 9 k-points) to 20 s (bands at 77 k-points) on 4 vCPUs (Intel Xeon), summing to 36 s.", "r²SCAN single point with band energies, 4 runs (9 atoms, 72 k-points): from 5 s (bands at 250 k-points) to 9 s (bands at 320 k-points) on 16 vCPUs, summing to 27 s.", "BoltzTraP2, band interpolation and Boltzmann transport (9 atoms, 3 bands, 580 irreducible k-points): 33 s on 4 vCPUs (AMD EPYC).", "Together these used 12 vCPU-minutes."]}}